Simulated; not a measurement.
{"what": "One O atom of 25 eV hits a rearranged form of bare β-Si₃N₄(0001), along the normal, as an ion from a plasma would", "aimed_at": "point 1 of an evenly scattered sequence", "series": "Other records change one of the energy, the projectile, the angle, the aim and the surface.", "method": "Born–Oppenheimer dynamics on r²SCAN forces from plane-wave PAW DFT in VASP, at a cutoff of 400 eV, with the PAW files Si_GW, N_GW_new, H_GW and O_GW_new, the Γ point, Gaussian smearing of 0.08 eV and no dipole correction. Our script moved the atoms by velocity Verlet, with a varying time step. The slab was relaxed in r²SCAN, to forces of 0.02 eV/Å, and starts at rest, with no thermal or zero-point motion. The O arrives as a neutral atom with 25 eV far from the surface, and stands for an ion that has been neutralised on its way in. It starts spin-polarised, and the total spin is free to change. A lower spin is tried as it nears an atom, and is taken once it's the lower state, with the difference going into the projectile's motion. The atoms at the slab's back are on weak springs, with friction and a mass of at least 16 daltons, so that they take up the shock as a deep solid would. Atoms over 4.9 Å to the side of the first contact have a weaker friction, which takes up what would have spread sideways, unless the projectile has touched them or they're off their sites. Spin-polarised states are tried as atoms come loose. They're also tried every 70 steps while a bond is broken. Up to 32 more trials come every four steps while a recoil of B, C, N, O, S, Se, Mo or W that has been torn from its bonds has no moment, or has come back with a high spin (when a lower one is tried), and up to 20 of them every ten steps while a bond is broken and there's no spin. A torn recoil counts as loose. If a trial's state is lower, and the atom or group that gains the moment is loose, that gets the difference back as motion, having been pulled back by too high a state. Otherwise the difference is lost. Whatever comes clear of the slab is taken out of the cell, and its energy is corrected for the rest of its way by calculating it and the slab apart. The run ends 60 fs after the last atom had 1 eV or was on its way out, or at a limit of time or steps. It goes on for up to 510 fs after the hardest collision while a halogen, or a projectile heavier than He, is driven in and most of the energy is potential, since it may then rebound. If a bond has changed, an atom other than H is over 2 Å from its place, or the slab has gained or lost an atom, it's then relaxed with its back held, which is a sudden quench.", "surface": "The slab was cut from the bulk crystal, with five atomic planes. Its lowest layers are held at the bulk's places, and their cut bonds are capped with H. Its top was annealed with the learned potential PET-MAD-S 1.6, and r²SCAN+rVV10 then chose among several forms. This is the cleaved face, whose threefold Si and twofold N atoms have states in the gap. The crystal's own narrow channels run straight through the slab, to its held back. All that, and any count in its name, describes the surface as it was first made. A further search with nothing added, on learned potentials and then in DFT, found a rearranged form, which is the start here. Its energy against the first, in eV a cell, is -1.51 in r²SCAN+rVV10, -1.93 in RPBE and -1.71 in rev-vdW-DF2. Back bonds broken: 3 Si–N. New ones: 9 Si–N. Pairs of tetrahedra that share an edge, which may be unusually reactive: 9, against 0 at first. A real surface needn't have this form. The cell is Si₄₅N₆₀H₁₈, over 150 Å², and 7.5 Å thick. Here only 60 atoms count as its back, and the rest are free.", "known_errors": "This is one trajectory, and no yield or mean. The first collision changes smoothly with the aim and the energy, but what leaves and what damage stays can change wholly with a shift of a few tenths of an Å, as a real surface's vibrations would bring. The surface is undamaged, where one under a plasma is soon disordered. The electrons stay in their ground state, so an ion's neutralisation energy and any heating of the electrons are left out. Along the part of its path that lies no more than 1 Å outside the slab, Lindhard and Scharff's formula puts the projectile's loss to them at 1.9 eV (8% of its energy), which is only a rough guide for so slow an atom, and ignores the slab's gap, which should lessen it. A real atom needs spin–orbit coupling to change its total spin, and so may well keep it through a collision in which this one loses it. The usual cells' sizes and frictions were tested with the learned potential NEP89 and a ZBL repulsion, on 780 impacts of Ar at 25 to 75 eV on 13 surfaces, against cells of about 800 to 1,500 atoms, which for the amorphous ones were wider but no deeper. The projectile's fate was the same in 97%, and the energy that it kept differed by a mean 0.4% of the impact's. Where either cell lost an atom off its top, both lost as many in about 70%. The counts of broken bonds differed by 28% of their mean. This sort of impact hasn't been checked against measurements.", "depths": "Depths count down from the host's top, which is the highest atom of its own elements in the slab at rest, outside any loose molecule, and are negative above that. Bonds are judged by distance.", "first_atoms_near_the_line_of_flight_in_r²SCAN": [{"atom": "N", "depth_Å": 0.78, "off_the_line_by_Å": 1.78, "bonded_to": "3 Si", "its_shortest_bond_Å": 1.73, "Bader_charge_e": -2.25}, {"atom": "Si", "depth_Å": 1.86, "off_the_line_by_Å": 0.46, "bonded_to": "4 N", "its_shortest_bond_Å": 1.73, "Bader_charge_e": 3.04}, {"atom": "N", "depth_Å": 1.71, "off_the_line_by_Å": 1.51, "bonded_to": "3 Si", "its_shortest_bond_Å": 1.77, "Bader_charge_e": -2.27}, {"atom": "N", "depth_Å": 1.88, "off_the_line_by_Å": 1.54, "bonded_to": "3 Si", "its_shortest_bond_Å": 1.77, "Bader_charge_e": -2.28}], "outcome_in_r²SCAN": "The O stays, and once relaxed lies 0.4 Å above the host's top, bonded to 1 Si and 1 N (1.49 to 1.68 Å). Nothing leaves within 225 fs. Once relaxed, atoms of the slab that have moved by over 1 Å: none. The furthest move is 0.38 Å. Bonds between its remaining atoms that are broken: 1 Si–N. New ones: none.", "the_trajectory_in_r²SCAN": {"fs": 225, "steps": 148, "the_projectile's_greatest_depth_Å": 0.96, "its_closest_approaches_Å": {"N": 1.66, "Si": 1.11}, "falls_to_a_lower_electronic_state": ["0.12 eV at 10 fs, to a lower spin, of which 0.12 went back into motion", "0.14 eV at 49 fs"], "greatest_kinetic_energy_of_one_of_the_slab's_atoms_eV": {"Si": {"in_the_trajectory": 13.53, "from_a_head-on_collision_of_two_free_atoms": 23.12}, "N": {"in_the_trajectory": 6.98, "from_a_head-on_collision_of_two_free_atoms": 24.89}}, "where_the_energy_is_at_the_end_eV": {"the_motion_of_all_that_left": 0.0, "the_motion_of_all_that_stayed": 6.16, "potential_energy": 5.22, "taken_up_by_friction": 13.7, "lost_in_changes_of_electronic_state": 0.14, "lost_by_the_total's_error": -0.21}, "some_steps": {"columns": ["fs", "the projectile's depth, Å", "its kinetic energy, eV", "its nearest atom, Å", "the slab's kinetic energy, eV", "the potential energy, eV"], "rows": [[0.5, -1.66, 25.18, "N 3.02", 0.0, -0.18], [4.1, -1.03, 25.37, "N 2.53", 0.0, -0.38], [7.7, -0.4, 25.35, "N 2.13", 0.01, -0.37], [11.3, 0.23, 25.01, "Si 1.69", 0.09, -0.12], [15.6, 0.86, 7.39, "Si 1.12", 2.61, 15.09], [16.2, 0.91, 4.09, "Si 1.11", 4.81, 16.22], [24.7, 0.75, 5.78, "N 1.67", 10.69, 8.53], [32.2, 0.54, 6.24, "N 1.66", 8.99, 9.64], [48.3, 0.44, 4.08, "Si 1.72", 5.43, 14.12], [71.8, 0.49, 1.58, "Si 1.70", 7.16, 13.01], [122.4, -0.14, 1.07, "Si 1.71", 8.85, 8.48], [185.6, -0.8, 0.1, "Si 1.71", 7.83, 6.07]]}}, "the_hardest_collision": {"about": "The step with the greatest force on the projectile, before anything had left. Its potential energy counts from the slab at rest and the projectile far away, and is a single point in each method on r²SCAN's structures.", "fs": 16.2, "depth_Å": 0.91, "nearest_atom": "Si", "distance_Å": 1.11, "r²SCAN_force_eV_per_Å": 86.4, "the_projectile's_kinetic_energy_eV": 4.09, "potential_energy_eV": {"r²SCAN": 16.22, "r²SCAN+rVV10": 16.12, "PBEsol": 15.3, "RPBE": 16.75}, "the_methods'_spread": "1.45 eV, which is 6% of the impact's energy"}, "afterwards": {"about": "The slab was relaxed in r²SCAN to forces of 0.06 eV/Å, which can leave a few tenths of an eV of strain. The lasting energy is that of this slab over the untouched slab's and the free projectile's. The other methods' are single points on r²SCAN's structures.", "lasting_energy_eV (negative is downhill)": {"r²SCAN": -4.31, "r²SCAN+rVV10": -4.41, "PBEsol": -4.94, "RPBE": -4.05}, "methods_on_its_sign": "they agree", "the_projectile's_place": "-0.43 -3.43 0.37"}, "starting_structure": {"about": "36 atoms at and beneath the first contact, relaxed in r²SCAN. All places are in Cartesian Å, with x and y from the aim, and z from the host's top. The line of flight crosses x = y = 0 at z = 1.99.", "cell": [[-6.579, 11.395, 0.0], [-13.158, 0.0, 0.0], [0.0, 0.0, 21.5]], "r²SCAN_gap_on_these_k-points_eV": 3.24, "atoms": ["N -2.62 2.99 0.00", "N 3.95 -0.81 0.00", "N 0.45 -3.38 -0.46", "N 0.45 4.22 -0.46", "N 2.87 1.80 -0.53", "N -3.71 -2.00 -0.53", "Si -1.06 3.11 -0.61", "Si 2.78 0.11 -0.66", "N 0.05 1.78 -0.78", "Si 1.53 2.92 -0.90", "N -1.05 -1.08 -1.71", "Si -0.14 0.44 -1.86", "N 1.53 -0.16 -1.88", "Si -2.77 -1.41 -1.93", "Si 3.81 2.39 -1.93", "Si -0.09 -2.56 -1.94", "N -3.85 -0.08 -1.99", "N -1.28 -3.78 -2.19", "N -1.28 3.81 -2.19", "N -0.73 1.16 -3.36", "Si 2.56 -2.91 -3.39", "Si -4.02 0.89 -3.39", "N 0.87 -2.59 -3.40", "N 3.31 1.48 -3.40", "N -3.27 -2.32 -3.40", "N 3.35 -1.38 -3.42", "N -3.23 2.42 -3.42", "Si 2.35 0.03 -3.44", "Si -1.55 2.71 -3.44", "Si -0.40 0.30 -4.86", "N 1.32 0.12 -4.86", "N -1.08 -1.29 -4.86", "Si -0.04 -2.67 -4.86", "Si -2.79 -1.50 -4.86", "N -3.49 0.09 -4.86", "N -0.85 1.14 -6.31"]}, "run_times": ["r²SCAN relaxation in VASP (123 atoms): 603 s on 32 vCPUs (Intel Xeon).", "single points of a free atom or molecule in VASP, in several spin states (r²SCAN) (1 atoms): 85 s on 16 vCPUs (AMD EPYC).", "a leg of a r²SCAN trajectory in VASP, 2 runs (124 atoms): 7,012 to 7,279 s each on 32 vCPUs (AMD EPYC).", "r²SCAN relaxation in VASP, after an impact (124 atoms): 1,172 s on 32 vCPUs (AMD EPYC).", "single points in VASP (r²SCAN, r²SCAN+rVV10, PBEsol, RPBE), 3 runs (123 to 124 atoms): 215 to 318 s each on 32 vCPUs (AMD EPYC, Intel Xeon).", "single points of a free atom or molecule in VASP, in several spin states (r²SCAN, r²SCAN+rVV10, PBEsol, RPBE) (1 atoms): 234 s on 16 vCPUs (AMD EPYC).", "r²SCAN single point in VASP, with Bader's charges by critic2 (123 atoms): 191 s on 32 vCPUs (Intel Xeon)."]}